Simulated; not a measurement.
{"material": "P4/nmm SrHCl(001) on Fm-3m CdO(100)", "family": "junctions of semiconductors and insulators", "design": {"substrate": "CdO", "film": "SrHCl", "fit": 1}, "method": "One abrupt interface between two stoichiometric slabs in vacuum, at 0 K, with the film strained to the substrate. Indices are on the axes of each space group's standard setting. Each crystal was relaxed beforehand in r²SCAN+rVV10 in VASP. The learned potential PET-MAD ranked its faces and endings, and with D3 chose the arrangement, and but for magnetic metals and some other magnets set the film's thinning and inner displacements and each slab's far face, which DFT holds as they are. r²SCAN+rVV10 in our DFT code (PAW, 480 eV, dipole correction) relaxed up to 6 Å on each side of the interface, and the same atoms of each slab alone, for up to three pairs of endings. The values are those of the pair with the highest work of separation less the cost of its two cuts, which is the potential's less what the bare slabs gain in DFT. Band edges are those of the unstrained bulk crystals in HSE06, plus any spin–orbit shift from r²SCAN in VASP, lined up by the atoms' potentials in each slab's middle, and followed to the interface along any field there.", "check_against_measurements": {"summary": "The valence offsets were compared with published measurements on 103 pairs, whatever face was measured, and the conduction offsets on 40, many of them derived from measured gaps. They were 0.91 and 0.93 eV off (root mean square). Half of the valence offsets were within 0.38 eV, but 19 missed by over 1 eV, and the worst by 3.9 eV. Sorted afterwards, those with a face that is said to be made neutral by a partly filled plane, or with a warning of a field, did no better than predicting no change, and those with a gap of over 6 eV were about 1.2 eV off. The work and the dipole are unchecked. About a fifth of the library was added after this comparison: most of its magnets, ordered alloys and semimetals, every crystal of over 24 atoms, and those with Pr, Nd or a noble gas.", "properties": {"valence offset": {"bar": "missed, with a mean error in a change of 0.92 eV, against a bar of 0.35 and 1.76 for predicting no change", "least_change_taken_as_resolved": "0.95 eV"}, "conduction offset": {"bar": "missed, with a mean error in a change of 0.70 eV, against a bar of 0.35 and 1.42 for predicting no change", "least_change_taken_as_resolved": "0.95 eV"}}}, "known_limit": "Our DFT code often warns that a k-mesh, which is shifted off Γ, lacks the crystal's symmetry. For 107 bulk crystals with that warning, the HSE06 gaps were within 0.1 eV of VASP's. Its effect on the slabs is untested.", "warnings": ["Nothing tests how far the two crystals would react in time, or whether this interface could be grown. Other faces, endings or oxygen contents can give very different values."], "caution": "Some of these results are doubtful; see the notes after them.", "substrate": {"formula": "CdO", "space_group": "Fm-3m", "lattice_lengths_A": [4.706, 4.706, 4.706], "face": "(100)", "cells_in_the_ending": 1, "outer_planes_before_relaxing": "CdO, CdO at 2.4 Å", "on_the_relaxed_bare_face": "each element's outermost atom lies at a depth of 0.0 Å for O and 0.0 Å for Cd", "hse06_gap_eV": 0.88, "r2scan_rvv10_gap_without_spin_orbit_coupling_eV": 0.06, "spin_orbit_coupling_included": true, "bare_ionisation_energy_eV": 5.72, "bare_electron_affinity_eV": 4.84}, "film": {"formula": "SrHCl", "space_group": "P4/nmm", "lattice_lengths_A": [4.085, 4.085, 6.942], "face": "(001)", "cells_in_the_ending": 1, "outer_planes_before_relaxing": "Cl, Sr at 1.0 Å, H₂ at 2.4 Å", "on_the_relaxed_bare_face": "each element's outermost atom lies at a depth of 0.0 Å for Cl, 1.1 Å for Sr and 2.4 Å for H", "note": "The lattice lengths are the unstrained crystal's, and the bare levels the strained film's.", "hse06_gap_eV": 5.04, "r2scan_rvv10_gap_without_spin_orbit_coupling_eV": 4.34, "spin_orbit_coupling_included": true, "bare_ionisation_energy_eV": 6.82, "bare_electron_affinity_eV": 1.78}, "fit": "5 cells of SrHCl(001) on 8 of CdO(100), with [2-10] along [001], in 88.6 Å² and 250 atoms; the film is strained by +3.0% and +3.0% in the plane and −3.1% along its normal", "values": {"valence_offset_eV": -0.96, "conduction_offset_eV": 3.2, "work_of_separation_J_per_m2": 0.38, "shortest_distance_across_A": 2.74, "interface_dipole_eV": 0.15, "alignment": "straddling (type I), with the lower conduction edge in CdO and the higher valence edge in CdO"}, "standard_errors": {}, "definitions": {"valence_offset_eV": "The film's valence edge less the substrate's.", "conduction_offset_eV": "The film's conduction edge less the substrate's.", "work_of_separation_J_per_m2": "The energy to part the interface into two relaxed slabs, with the film still strained.", "shortest_distance_across_A": "The shortest distance between an atom of the substrate and one of the film.", "interface_dipole_eV": "How far joining raises the film's levels against the substrate's, from where a common vacuum level puts them."}, "search": ["the learned potential PET-MAD, with D3's dispersion, relaxed 32 placings, and has a work of separation of 0.48 J/m² for this one", "CdO ends, before relaxing and in one cell of its face, in CdO, CdO at 2.4 Å", "SrHCl ends, before relaxing and in one cell of its face, in Cl, Sr at 1.0 Å, H₂ at 2.4 Å"], "other_endings": [], "bonding": "shortest distance across 2.74 Å (Cl–Cd, the film's atom first); contacts within 1.17 times their covalent radii and 0.7 Å of both atoms' shortest: Cl–Cd 2.3 per nm² at 2.74–2.75 Å, Sr–Cd 2.3 per nm² at 3.91 Å", "structure": {"cell_A": [[6.655, 6.655, 0.0], [-6.655, 6.655, 0.0], [0.0, 0.0, 56.0]], "symbols": "Cd O Cd O Cd O Cd O Cd O Cd O Cd O Cd O Cd O Cd O Cd O Cd O Cd O Cd O Cd O Cd O Cd O Cd O Cd O Cd O Cd O Cd O Cd O Cd O Cd O Cd O Cd O Cd O Cd O Cd O Cd O Cd O Cd O Cd O Cd O Cd O Cd O Cd O Cd O Cd O Cd O Cd O Cd O Cd O Cd O Cd O Cd O Cd O Cd O Cd O Cd O Cd O Cd O Cd O Cd O Cd O Cd O Cd O Cd O Cd O Cd O Cd O Cd O Cd O Cd O Cd O Cd O Cd O Cd O Cd O Cd O Cd O Cd O Cd O Cd O Cd O Cd O Cd O Cd O Cd O Cl Sr H H Sr Cl Cl Sr H H Sr Cl Cl Sr H H Sr Cl Cl Sr H H Sr Cl Cl Sr H H Sr Cl Cl Sr H H Sr Cl Cl Sr H H Sr Cl Cl Sr H H Sr Cl Cl Sr H H Sr Cl Cl Sr H H Sr Cl Cl Sr H H Sr Cl Cl Sr H H Sr Cl Cl Sr H H Sr Cl Cl Sr H H Sr Cl Cl Sr H H Sr Cl", "substrate_atoms": 160, "positions_from_the_learned_potential_A": [[-1.66, 4.99, 7.09], [3.33, 9.98, 7.08], [3.32, 9.98, 9.41], [-1.67, 4.99, 9.43], [-1.66, 4.99, 11.76], [-3.33, 3.33, 11.76], [-3.33, 3.33, 14.11], [-1.66, 4.99, 14.11], [-1.66, 4.99, 16.46], [-3.33, 3.33, 16.46], [-3.33, 3.33, 18.81], [-1.66, 4.99, 18.81], [-1.66, 4.99, 21.17], [-3.33, 3.33, 21.17], [-3.33, 3.33, 23.52], [-1.66, 4.99, 23.52], [-1.65, 4.99, 25.84], [-3.25, 3.34, 25.99], [3.29, 9.97, 28.28], [-1.45, 5.09, 28.84], [-1.66, 8.32, 7.09], [-3.33, 6.65, 7.08], [-3.33, 6.65, 9.41], [-1.67, 8.32, 9.43], [-1.66, 8.32, 11.76], [-3.33, 6.65, 11.76], [-3.33, 6.65, 14.11], [-1.66, 8.32, 14.11], [-1.66, 8.32, 16.46], [-3.33, 6.65, 16.46], [-3.33, 6.65, 18.81], [-1.66, 8.32, 18.81], [-1.66, 8.32, 21.17], [-3.33, 6.65, 21.17], [-3.33, 6.65, 23.52], [-1.66, 8.32, 23.52], [-1.65, 8.31, 25.8], [-3.29, 6.6, 25.88], [-3.28, 6.66, 28.2], [-1.67, 8.34, 28.07], [-4.99, 8.32, 7.09], [-0.0, 13.31, 7.08], [6.65, 6.65, 9.41], [1.66, 1.66, 9.43], [1.66, 1.66, 11.76], [0.0, 0.0, 11.76], [0.0, 0.0, 14.11], [1.66, 1.66, 14.11], [1.66, 1.66, 16.46], [0.0, 0.0, 16.46], [0.0, 0.0, 18.81], [1.66, 1.66, 18.81], [1.66, 1.66, 21.17], [0.0, 0.0, 21.17], [0.0, 0.0, 23.52], [1.66, 1.66, 23.52], [-5.0, 8.3, 25.86], [-0.04, 0.05, 25.88], [6.61, 6.65, 28.2], [-5.02, 8.26, 28.19], [1.66, 4.99, 7.09], [-0.0, 3.33, 7.08], [-0.0, 3.33, 9.41], [1.66, 4.99, 9.43], [1.66, 4.99, 11.76], [0.0, 3.33, 11.76], [0.0, 3.33, 14.11], [1.66, 4.99, 14.11], [1.66, 4.99, 16.46], [0.0, 3.33, 16.46], [0.0, 3.33, 18.81], [1.66, 4.99, 18.81], [1.66, 4.99, 21.17], [0.0, 3.33, 21.17], [0.0, 3.33, 23.52], [1.66, 4.99, 23.52], [1.67, 4.98, 25.85], [-0.08, 3.32, 25.98], [0.04, 3.34, 28.27], [1.77, 4.92, 28.18], [1.66, 8.32, 7.09], [-0.0, 6.65, 7.08], [-0.0, 6.65, 9.41], [1.66, 8.32, 9.43], [1.66, 8.32, 11.76], [0.0, 6.65, 11.76], [0.0, 6.65, 14.11], [1.66, 8.32, 14.11], [1.66, 8.32, 16.46], [0.0, 6.65, 16.46], [0.0, 6.65, 18.81], [1.66, 8.32, 18.81], [1.66, 8.32, 21.17], [0.0, 6.65, 21.17], [0.0, 6.65, 23.52], [1.66, 8.32, 23.52], [1.66, 8.33, 25.86], [0.0, 6.6, 25.88], [0.04, 6.69, 28.2], [1.56, 8.39, 28.19], [1.66, 11.64, 7.09], [-0.0, 9.98, 7.08], [-0.0, 9.98, 9.41], [1.66, 11.64, 9.43], [1.66, 11.65, 11.76], [-0.0, 9.98, 11.76], [-0.0, 9.98, 14.11], [1.66, 11.65, 14.11], [1.66, 11.65, 16.46], [-0.0, 9.98, 16.46], [-0.0, 9.98, 18.81], [1.66, 11.65, 18.81], [1.66, 11.65, 21.17], [-0.0, 9.98, 21.17], [-0.0, 9.98, 23.52], [1.66, 11.65, 23.52], [-4.98, 5.01, 25.86], [0.04, 10.0, 25.81], [-0.02, 10.04, 28.1], [-4.96, 5.07, 28.2], [-1.66, 11.64, 7.09], [-3.33, 9.98, 7.08], [3.32, 3.33, 9.41], [4.99, 4.99, 9.43], [-1.66, 11.65, 11.76], [3.33, 3.33, 11.76], [3.33, 3.33, 14.11], [-1.66, 11.65, 14.11], [-1.66, 11.65, 16.46], [3.33, 3.33, 16.46], [3.33, 3.33, 18.81], [-1.66, 11.65, 18.81], [-1.66, 11.65, 21.17], [3.33, 3.33, 21.17], [3.33, 3.33, 23.52], [-1.66, 11.65, 23.52], [4.98, 5.0, 25.8], [3.29, 3.31, 25.81], [-3.31, 9.93, 28.1], [-1.66, 11.62, 28.07], [4.99, 8.32, 7.09], [3.33, 6.65, 7.08], [3.32, 6.65, 9.41], [4.99, 8.32, 9.43], [4.99, 8.32, 11.76], [3.33, 6.65, 11.76], [3.33, 6.65, 14.11], [4.99, 8.32, 14.11], [4.99, 8.32, 16.46], [3.33, 6.65, 16.46], [3.33, 6.65, 18.81], [4.99, 8.32, 18.81], [4.99, 8.32, 21.17], [3.33, 6.65, 21.17], [3.33, 6.65, 23.52], [4.99, 8.32, 23.52], [4.98, 8.32, 25.84], [3.33, 6.72, 25.88], [3.29, 6.61, 28.2], [4.78, 8.2, 28.84], [-4.99, 6.63, 48.92], [-2.33, 7.96, 47.85], [-4.33, 8.62, 46.51], [-2.99, 5.96, 46.51], [-5.0, 6.62, 45.17], [-2.32, 7.96, 44.16], [-4.98, 6.62, 42.13], [-2.32, 7.95, 41.14], [-4.32, 8.62, 39.79], [-2.99, 5.96, 39.79], [-4.99, 6.62, 38.43], [-2.32, 7.96, 37.44], [-4.98, 6.62, 35.41], [-2.32, 7.91, 34.35], [-4.34, 8.63, 33.15], [-3.0, 5.93, 33.05], [-4.99, 6.63, 31.79], [-2.45, 8.02, 30.95], [-1.0, 5.3, 48.92], [1.66, 6.63, 47.85], [-0.33, 7.29, 46.51], [1.0, 4.63, 46.51], [-1.0, 5.29, 45.17], [1.67, 6.62, 44.16], [-0.99, 5.29, 42.13], [1.67, 6.62, 41.14], [-0.33, 7.29, 39.79], [1.01, 4.63, 39.79], [-0.99, 5.29, 38.43], [1.67, 6.62, 37.44], [-0.99, 5.29, 35.41], [1.67, 6.63, 34.32], [-0.35, 7.27, 33.06], [1.02, 4.65, 33.1], [-1.09, 5.28, 31.37], [1.68, 6.63, 30.91], [0.33, 9.29, 48.92], [-3.66, 3.97, 47.85], [1.0, 11.29, 46.51], [2.33, 8.62, 46.51], [0.33, 9.29, 45.17], [-3.66, 3.96, 44.16], [0.34, 9.29, 42.13], [-3.66, 3.96, 41.14], [1.0, 11.28, 39.79], [2.34, 8.62, 39.79], [0.34, 9.29, 38.43], [-3.66, 3.96, 37.44], [0.34, 9.29, 35.41], [-3.61, 3.92, 34.33], [1.03, 11.27, 33.15], [2.32, 8.62, 33.1], [0.34, 9.25, 31.83], [-3.78, 3.91, 30.93], [4.33, 7.96, 48.92], [0.33, 2.64, 47.85], [-1.67, 3.3, 46.51], [-0.33, 0.64, 46.51], [4.32, 7.96, 45.17], [0.34, 2.63, 44.16], [4.33, 7.95, 42.13], [0.34, 2.63, 41.14], [-1.66, 3.3, 39.79], [-0.33, 0.63, 39.79], [4.33, 7.95, 38.43], [0.34, 2.63, 37.44], [4.33, 7.95, 35.41], [0.29, 2.67, 34.33], [-1.66, 3.3, 32.96], [-0.32, 0.67, 33.04], [4.43, 7.99, 31.36], [0.47, 2.7, 30.93], [3.0, 3.97, 48.92], [-1.0, 11.95, 47.85], [3.66, 5.96, 46.51], [-1.66, 9.95, 46.51], [2.99, 3.96, 45.17], [-0.99, 11.95, 44.16], [3.0, 3.96, 42.13], [-0.99, 11.95, 41.14], [3.66, 5.96, 39.79], [-1.66, 9.95, 39.79], [3.0, 3.96, 38.43], [-0.99, 11.95, 37.44], [3.0, 3.96, 35.41], [-0.99, 11.99, 34.35], [3.7, 5.98, 33.06], [-1.66, 9.95, 33.14], [3.0, 4.0, 31.83], [-0.87, 11.89, 30.95]], "relaxed_positions_A": [[-1.66, 4.99, 7.09], [3.33, 9.98, 7.08], [3.32, 9.98, 9.41], [-1.67, 4.99, 9.43], [-1.66, 4.99, 11.76], [-3.33, 3.33, 11.76], [-3.33, 3.33, 14.11], [-1.66, 4.99, 14.11], [-1.66, 4.99, 16.46], [-3.33, 3.33, 16.46], [-3.33, 3.33, 18.81], [-1.66, 4.99, 18.81], [-1.66, 4.99, 21.17], [-3.33, 3.33, 21.17], [-3.33, 3.33, 23.52], [-1.66, 4.99, 23.52], [-1.65, 4.99, 25.89], [-3.28, 3.34, 25.93], [3.31, 9.99, 28.25], [-1.56, 5.06, 28.45], [-1.66, 8.32, 7.09], [-3.33, 6.65, 7.08], [-3.33, 6.65, 9.41], [-1.67, 8.32, 9.43], [-1.66, 8.32, 11.76], [-3.33, 6.65, 11.76], [-3.33, 6.65, 14.11], [-1.66, 8.32, 14.11], [-1.66, 8.32, 16.46], [-3.33, 6.65, 16.46], [-3.33, 6.65, 18.81], [-1.66, 8.32, 18.81], [-1.66, 8.32, 21.17], [-3.33, 6.65, 21.17], [-3.33, 6.65, 23.52], [-1.66, 8.32, 23.52], [-1.65, 8.31, 25.81], [-3.3, 6.62, 25.85], [-3.28, 6.66, 28.19], [-1.64, 8.36, 28.06], [-4.99, 8.32, 7.09], [-0.0, 13.31, 7.08], [6.65, 6.65, 9.41], [1.66, 1.66, 9.43], [1.66, 1.66, 11.76], [0.0, 0.0, 11.76], [0.0, 0.0, 14.11], [1.66, 1.66, 14.11], [1.66, 1.66, 16.46], [0.0, 0.0, 16.46], [0.0, 0.0, 18.81], [1.66, 1.66, 18.81], [1.66, 1.66, 21.17], [0.0, 0.0, 21.17], [0.0, 0.0, 23.52], [1.66, 1.66, 23.52], [-5.0, 8.3, 25.86], [-0.03, 0.04, 25.85], [6.61, 6.65, 28.19], [-4.98, 8.26, 28.17], [1.66, 4.99, 7.09], [-0.0, 3.33, 7.08], [-0.0, 3.33, 9.41], [1.66, 4.99, 9.43], [1.66, 4.99, 11.76], [0.0, 3.33, 11.76], [0.0, 3.33, 14.11], [1.66, 4.99, 14.11], [1.66, 4.99, 16.46], [0.0, 3.33, 16.46], [0.0, 3.33, 18.81], [1.66, 4.99, 18.81], [1.66, 4.99, 21.17], [0.0, 3.33, 21.17], [0.0, 3.33, 23.52], [1.66, 4.99, 23.52], [1.66, 4.98, 25.85], [-0.05, 3.31, 25.92], [0.02, 3.31, 28.25], [1.74, 4.93, 28.16], [1.66, 8.32, 7.09], [-0.0, 6.65, 7.08], [-0.0, 6.65, 9.41], [1.66, 8.32, 9.43], [1.66, 8.32, 11.76], [0.0, 6.65, 11.76], [0.0, 6.65, 14.11], [1.66, 8.32, 14.11], [1.66, 8.32, 16.46], [0.0, 6.65, 16.46], [0.0, 6.65, 18.81], [1.66, 8.32, 18.81], [1.66, 8.32, 21.17], [0.0, 6.65, 21.17], [0.0, 6.65, 23.52], [1.66, 8.32, 23.52], [1.67, 8.33, 25.86], [0.01, 6.62, 25.85], [0.04, 6.68, 28.18], [1.59, 8.38, 28.17], [1.66, 11.64, 7.09], [-0.0, 9.98, 7.08], [-0.0, 9.98, 9.41], [1.66, 11.64, 9.43], [1.66, 11.65, 11.76], [0.0, 9.98, 11.76], [0.0, 9.98, 14.11], [1.66, 11.65, 14.11], [1.66, 11.65, 16.46], [0.0, 9.98, 16.46], [0.0, 9.98, 18.81], [1.66, 11.65, 18.81], [1.66, 11.65, 21.17], [0.0, 9.98, 21.17], [0.0, 9.98, 23.52], [1.66, 11.65, 23.52], [-4.98, 5.01, 25.86], [0.03, 10.01, 25.8], [-0.01, 10.03, 28.1], [-5.0, 5.06, 28.18], [-1.66, 11.64, 7.09], [-3.33, 9.98, 7.08], [3.32, 3.33, 9.41], [4.99, 4.99, 9.43], [-1.66, 11.65, 11.76], [3.33, 3.33, 11.76], [3.33, 3.33, 14.11], [-1.66, 11.65, 14.11], [-1.66, 11.65, 16.46], [3.33, 3.33, 16.46], [3.33, 3.33, 18.81], [-1.66, 11.65, 18.81], [-1.66, 11.65, 21.17], [3.33, 3.33, 21.17], [3.33, 3.33, 23.52], [-1.66, 11.65, 23.52], [4.98, 5.0, 25.81], [3.3, 3.31, 25.79], [-3.31, 9.93, 28.09], [-1.69, 11.6, 28.06], [4.99, 8.32, 7.09], [3.33, 6.65, 7.08], [3.32, 6.65, 9.41], [4.99, 8.32, 9.43], [4.99, 8.32, 11.76], [3.33, 6.65, 11.76], [3.33, 6.65, 14.11], [4.99, 8.32, 14.11], [4.99, 8.32, 16.46], [3.33, 6.65, 16.46], [3.33, 6.65, 18.81], [4.99, 8.32, 18.81], [4.99, 8.32, 21.17], [3.33, 6.65, 21.17], [3.33, 6.65, 23.52], [4.99, 8.32, 23.52], [4.97, 8.32, 25.89], [3.32, 6.7, 25.85], [3.29, 6.62, 28.18], [4.89, 8.24, 28.46], [-4.99, 6.63, 49.03], [-2.33, 7.96, 47.97], [-4.33, 8.63, 46.63], [-3.0, 5.96, 46.63], [-5.0, 6.63, 45.29], [-2.33, 7.96, 44.28], [-4.99, 6.63, 42.25], [-2.33, 7.96, 41.26], [-4.32, 8.62, 39.9], [-2.99, 5.96, 39.9], [-4.99, 6.63, 38.55], [-2.33, 7.96, 37.56], [-4.99, 6.63, 35.53], [-2.33, 7.94, 34.53], [-4.35, 8.64, 33.23], [-2.99, 5.92, 33.19], [-4.99, 6.62, 31.91], [-2.46, 7.93, 30.94], [-1.0, 5.3, 49.03], [1.66, 6.63, 47.97], [-0.34, 7.3, 46.63], [1.0, 4.63, 46.63], [-1.0, 5.3, 45.29], [1.67, 6.63, 44.28], [-0.99, 5.29, 42.25], [1.67, 6.63, 41.26], [-0.33, 7.29, 39.9], [1.0, 4.63, 39.9], [-0.99, 5.29, 38.55], [1.67, 6.63, 37.56], [-0.99, 5.29, 35.53], [1.67, 6.63, 34.52], [-0.35, 7.27, 33.17], [0.98, 4.65, 33.19], [-1.04, 5.28, 31.74], [1.67, 6.63, 30.9], [0.33, 9.3, 49.03], [-3.66, 3.97, 47.97], [0.99, 11.29, 46.63], [2.33, 8.62, 46.63], [0.33, 9.29, 45.29], [-3.66, 3.96, 44.28], [0.34, 9.29, 42.25], [-3.66, 3.96, 41.26], [1.0, 11.29, 39.9], [2.34, 8.62, 39.9], [0.34, 9.29, 38.55], [-3.66, 3.96, 37.56], [0.34, 9.29, 35.53], [-3.63, 3.94, 34.54], [1.03, 11.26, 33.23], [2.36, 8.6, 33.19], [0.36, 9.26, 31.92], [-3.68, 3.88, 30.92], [4.33, 7.97, 49.03], [0.33, 2.64, 47.97], [-1.67, 3.3, 46.63], [-0.33, 0.64, 46.63], [4.32, 7.96, 45.29], [0.34, 2.63, 44.28], [4.33, 7.96, 42.25], [0.34, 2.63, 41.26], [-1.66, 3.3, 39.9], [-0.33, 0.64, 39.9], [4.33, 7.96, 38.55], [0.34, 2.63, 37.56], [4.33, 7.96, 35.53], [0.32, 2.66, 34.53], [-1.66, 3.3, 33.15], [-0.33, 0.68, 33.19], [4.38, 7.97, 31.73], [0.37, 2.72, 30.92], [2.99, 3.97, 49.03], [-1.0, 11.95, 47.97], [3.66, 5.96, 46.63], [-1.67, 9.95, 46.63], [2.99, 3.96, 45.29], [-0.99, 11.95, 44.28], [3.0, 3.96, 42.25], [-0.99, 11.95, 41.26], [3.66, 5.96, 39.9], [-1.66, 9.95, 39.9], [3.0, 3.96, 38.55], [-0.99, 11.95, 37.56], [3.0, 3.96, 35.53], [-0.99, 11.97, 34.53], [3.69, 5.98, 33.17], [-1.66, 9.95, 33.2], [2.98, 3.99, 31.92], [-0.86, 11.97, 30.95]], "largest_force_eV_per_A": 0.06}, "notes_on_the_results": {"warnings": ["r²SCAN all but closes CdO's gap, so its edges are less sure."]}, "run_times": ["structure search with the learned potential PET-MAD and D3 (250 atoms): 418 s on 16 vCPUs (AMD EPYC).", "r²SCAN+rVV10 potentials and edges of a bulk crystal in our DFT code, 2 runs (2 to 6 atoms): 6 s each on 16 vCPUs (AMD EPYC).", "HSE06 band edges of a bulk crystal in our DFT code, 2 runs (2 to 6 atoms): 5 to 14 s each on 16 vCPUs (AMD EPYC, Intel Xeon).", "r²SCAN+rVV10 relaxation of a slab in our DFT code, 3 runs (90 to 250 atoms): 39 to 1,549 s each on 16 vCPUs (Intel Xeon).", "r²SCAN+rVV10 single point of a slab in our DFT code, 3 runs (90 to 250 atoms): 25 to 247 s each on 16 vCPUs (Intel Xeon)."]}